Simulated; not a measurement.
{"material": "Cmc2₁ Ca₃Ti₂O₇(100) on P-4m2 AlGaAs₂(001) [zincblende (100)]", "family": "junctions of semiconductors and insulators", "design": {"substrate": "AlGaAs2", "film": "Ca3Ti2O7", "fit": 1}, "method": "One abrupt interface between two stoichiometric slabs in vacuum, at 0 K, with the film strained to the substrate. Indices are on the axes of each space group's standard setting. Each crystal was relaxed beforehand in r²SCAN+rVV10 in VASP. The learned potential PET-MAD ranked its faces and endings, and with D3 chose the arrangement, and but for magnetic metals and some other magnets set the film's thinning and inner displacements and each slab's far face, which DFT holds as they are. r²SCAN+rVV10 in our DFT code (PAW, 480 eV, dipole correction) relaxed up to 6 Å on each side of the interface, and the same atoms of each slab alone, for up to three pairs of endings. The values are those of the pair with the highest work of separation less the cost of its two cuts, which is the potential's less what the bare slabs gain in DFT. A further search with PET-MAD and D3 then tried AlGaAs₂(001) with endings that keep alternate atoms of a plane, as on a chessboard. Its best pair of endings was relaxed in the same way, with its next if that was within 0.5 J/m², unless the potential put them over 1.5 J/m² behind the first search's best. They're ranked against single points of the first search's leading pair on that build, whose relaxed bare film they use where they share it. In that ranking the cuts' costs are from the bare slabs' DFT energies, with the potential's allowance for one face of a slab having relaxed more than the other. Any lead of under 0.4 J/m² then counts as a tie. Band edges are those of the unstrained bulk crystals in HSE06, plus any spin–orbit shift, lined up by the atoms' potentials in each slab's middle, and followed to the interface along any field there. The spin–orbit shifts of AlGaAs₂ are from r²SCAN in VASP.", "check_against_measurements": {"summary": "The valence offsets were compared with published measurements on 103 pairs, whatever face was measured, and the conduction offsets on 40, many of them derived from measured gaps. They were 0.91 and 0.93 eV off (root mean square). Half of the valence offsets were within 0.38 eV, but 19 missed by over 1 eV, and the worst by 3.9 eV. Sorted afterwards, those with a face that is said to be made neutral by a partly filled plane, or with a warning of a field, did no better than predicting no change, and those with a gap of over 6 eV were about 1.2 eV off. The work and the dipole are unchecked. About a fifth of the library was added after this comparison: most of its magnets, ordered alloys and semimetals, every crystal of over 24 atoms, and those with Pr, Nd or a noble gas.", "properties": {"valence offset": {"bar": "missed, with a mean error in a change of 0.92 eV, against a bar of 0.35 and 1.76 for predicting no change", "least_change_taken_as_resolved": "0.95 eV"}, "conduction offset": {"bar": "missed, with a mean error in a change of 0.70 eV, against a bar of 0.35 and 1.42 for predicting no change", "least_change_taken_as_resolved": "0.95 eV"}}}, "known_limit": "Our DFT code often warns that a k-mesh, which is shifted off Γ, lacks the crystal's symmetry. For 107 bulk crystals with that warning, the HSE06 gaps were within 0.1 eV of VASP's. Its effect on the slabs is untested.", "warnings": ["Under this face, AlGaAs₂'s ordered cell has planes with unlike shares of Ga and Al, where a random alloy's are alike. So its bare levels and the values belong to this ordering and ending, and needn't be the alloy's.", "AlGaAs₂ is a small ordered cell, which stands for a crystal whose mixed atoms are usually disordered. Its gap and band edges may differ from a random one's by a few tenths of an eV.", "Nothing tests how far the two crystals would react in time, or whether this interface could be grown. Other faces, endings or oxygen contents can give very different values."], "caution": "Some of these results are doubtful; see the notes after them.", "substrate": {"formula": "AlGaAs2", "space_group": "P-4m2", "lattice_lengths_A": [3.996, 3.996, 5.672], "face": "(001)", "cells_in_the_ending": 2, "outer_planes_before_relaxing": "Al, As₂ at 1.4 Å, Ga₂ at 2.8 Å", "on_the_relaxed_bare_face": "each element's outermost atom lies at a depth of 0.0 Å for Al, 0.0 Å for As and 1.5 Å for Ga", "hse06_gap_eV": 1.75, "r2scan_rvv10_gap_without_spin_orbit_coupling_eV": 1.46, "spin_orbit_coupling_included": true, "bare_ionisation_energy_eV": 5.23, "bare_electron_affinity_eV": 3.48}, "film": {"formula": "Ca3Ti2O7", "space_group": "Cmc2_1", "lattice_lengths_A": [19.41, 5.4, 5.436], "face": "(100)", "cells_in_the_ending": 1, "outer_planes_before_relaxing": "Ca₂O₂, Ti₂O₂ at 1.8 Å, O₂ at 2.2 Å", "on_the_relaxed_bare_face": "each element's outermost atom lies at a depth of 0.0 Å for O, 0.2 Å for Ca and 1.8 Å for Ti", "note": "The lattice lengths are the unstrained crystal's, and the bare levels the strained film's.", "hse06_gap_eV": 4.03, "r2scan_rvv10_gap_without_spin_orbit_coupling_eV": 2.87, "spin_orbit_coupling_included": false, "bare_ionisation_energy_eV": 5.52, "bare_electron_affinity_eV": 1.49}, "fit": "1 cell of Ca₃Ti₂O₇(100) on 2 of AlGaAs₂(001), in 31.9 Å² and 80 atoms; the film is strained by +4.7% and +4.0% in the plane and −3.2% along its normal", "values": {"valence_offset_eV": -3.24, "conduction_offset_eV": -0.96, "work_of_separation_J_per_m2": 1.56, "shortest_distance_across_A": 1.76, "interface_dipole_eV": -2.94, "alignment": "staggered (type II), with the lower conduction edge in Ca₃Ti₂O₇ and the higher valence edge in AlGaAs₂"}, "standard_errors": {"work_of_separation_J_per_m2": 0.2, "valence_offset_eV": 0.14, "conduction_offset_eV": 0.14, "interface_dipole_eV": 0.17, "shortest_distance_across_A": 0.06}, "definitions": {"valence_offset_eV": "The film's valence edge less the substrate's.", "conduction_offset_eV": "The film's conduction edge less the substrate's.", "work_of_separation_J_per_m2": "The energy to part the interface into two relaxed slabs, with the film still strained.", "shortest_distance_across_A": "The shortest distance between an atom of the substrate and one of the film.", "interface_dipole_eV": "How far joining raises the film's levels against the substrate's, from where a common vacuum level puts them.", "standard_errors": "Rough allowances for tied endings, a field in a slab, charge in r²SCAN's bands or a semimetal's gap on the k-mesh. They aren't statistical, and leave out the method's own error."}, "search": ["the learned potential PET-MAD, with D3's dispersion, relaxed 32 placings in its first search and 48 more in its further one, and has a work of separation of 1.65 J/m² for the reported placing", "AlGaAs₂(001) is made neutral by a partly filled outer plane, and ends, before relaxing and in 2 cells of its face, in Al, As₂ at 1.4 Å, Ga₂ at 2.8 Å", "Ca₃Ti₂O₇ ends, before relaxing and in one cell of its face, in Ca₂O₂, Ti₂O₂ at 1.8 Å, O₂ at 2.2 Å", "AlGaAs₂'s indices are on its ordered cell's axes, and its (001) is the (100) face of its parent zincblende"], "other_endings": ["in the same functional, on the earlier build, with AlGaAs₂ ending in Ga, As₂ at 1.4 Å, Al₂ at 2.8 Å, which ranks 0.12 J/m² behind: valence offset −2.95 eV, conduction offset −0.67 eV, dipole −2.61 eV and work of separation 1.15 J/m², with a bare ionisation energy of 5.21 eV for AlGaAs₂ and O–Ga nearest across (its joined cell's furthest atom, of Ga, moved 0.78 Å; less sure, for a rearranged bare slab)", "in the potential alone with AlGaAs₂ ending in As, Al₂ at 1.4 Å, As₂ at 2.8 Å, from a further search, which ranks 0.86 J/m² behind there; it didn't go on to DFT", "in the potential alone with AlGaAs₂ ending in As, Ga₂ at 1.4 Å, As₂ at 2.8 Å, from a further search, which ranks 1.22 J/m² behind there; it didn't go on to DFT"], "bonding": "shortest distance across 1.76 Å (O–Al, the film's atom first); contacts within 1.17 times their covalent radii and 0.7 Å of both atoms' shortest: O–Al 3.1 per nm² at 1.76 Å, Ca–As 6.3 per nm² at 2.98–3.02 Å", "structure": {"cell_A": [[3.996, 3.996, 0.0], [-3.996, 3.996, 0.0], [0.0, 0.0, 53.76]], "symbols": "Al As As Ga Ga As As Al Al As As Ga Ga As As Al Al As As Ga Ga As As Al Al As As Ga Ga As As Al O O Ca Ca O O Ti Ti O O Ca Ca O O O O Ti Ti O O Ca Ca O O O O Ca Ca O O Ti Ti O O Ca Ca O O O O Ti Ti O O Ca Ca O O", "substrate_atoms": 32, "positions_from_the_learned_potential_A": [[2.0, 2.01, 7.29], [2.0, 4.31, 7.24], [-2.0, 3.7, 7.24], [0.0, 0.0, 8.74], [0.0, 4.0, 8.74], [-0.01, 6.0, 10.2], [0.01, 2.0, 10.2], [2.0, 2.0, 11.61], [-2.0, 2.0, 11.61], [2.0, 4.0, 13.02], [-2.0, 4.0, 13.02], [0.0, 0.0, 14.44], [0.0, 4.0, 14.44], [0.0, 5.99, 15.86], [0.0, 2.0, 15.86], [2.0, 2.0, 17.28], [-2.0, 2.0, 17.28], [2.0, 4.0, 18.69], [-2.0, 4.0, 18.69], [0.0, 0.0, 20.11], [0.0, 4.0, 20.11], [0.0, 5.99, 21.53], [0.0, 2.0, 21.53], [2.0, 2.02, 22.95], [2.0, 5.98, 22.94], [1.98, 4.01, 24.37], [-1.98, 3.99, 24.31], [0.05, 7.94, 25.74], [-0.05, 3.97, 25.81], [-0.24, 6.02, 27.22], [0.22, 1.94, 27.23], [1.98, 5.58, 27.98], [0.3, 2.42, 46.52], [-0.33, 7.04, 46.52], [2.5, 5.01, 46.27], [-1.73, 5.24, 46.27], [0.46, 4.85, 45.03], [-1.89, 3.2, 45.04], [0.25, 3.0, 44.75], [0.27, 6.99, 44.75], [-0.15, 0.81, 44.4], [2.06, 2.59, 44.4], [-1.92, 4.82, 42.82], [2.08, 4.82, 42.83], [0.46, 6.56, 42.84], [-0.2, 3.19, 42.84], [2.07, 2.63, 41.29], [-0.12, 0.82, 41.29], [0.25, 6.99, 40.96], [0.25, 2.98, 40.97], [-1.9, 3.17, 40.7], [0.42, 4.84, 40.7], [-1.71, 5.15, 39.35], [2.4, 5.02, 39.35], [-0.28, 7.06, 39.13], [0.31, 2.47, 39.13], [-1.69, 4.46, 37.19], [1.72, 5.06, 37.19], [0.4, 7.02, 36.97], [0.29, 3.15, 36.97], [2.41, 2.85, 35.62], [0.1, 1.18, 35.62], [-1.75, 4.98, 35.35], [2.25, 5.0, 35.36], [-2.11, 2.82, 35.03], [0.07, 4.63, 35.03], [0.18, 2.86, 33.47], [0.07, 6.82, 33.51], [2.41, 4.52, 33.45], [-2.17, 5.18, 33.47], [0.1, 4.61, 31.86], [-2.2, 2.79, 31.94], [2.2, 5.03, 31.65], [-1.74, 4.98, 31.54], [0.04, 1.22, 31.31], [2.38, 2.85, 31.26], [0.3, 3.2, 29.93], [0.27, 7.22, 29.95], [1.78, 5.06, 29.64], [-1.73, 4.31, 29.87]], "relaxed_positions_A": [[2.0, 2.01, 7.29], [2.0, 4.31, 7.24], [-2.0, 3.7, 7.24], [0.0, 0.0, 8.74], [0.0, 4.0, 8.74], [-0.01, 6.0, 10.2], [0.01, 2.0, 10.2], [2.0, 2.0, 11.61], [-2.0, 2.0, 11.61], [2.0, 4.0, 13.02], [-2.0, 4.0, 13.02], [0.0, 0.0, 14.44], [0.0, 4.0, 14.44], [0.0, 5.99, 15.86], [0.0, 2.0, 15.86], [2.0, 2.0, 17.28], [-2.0, 2.0, 17.28], [2.0, 4.0, 18.69], [-2.0, 4.0, 18.69], [0.0, 0.0, 20.11], [0.0, 4.0, 20.11], [0.0, 5.99, 21.53], [0.0, 2.0, 21.53], [2.0, 2.02, 22.95], [2.0, 5.97, 22.94], [1.98, 4.0, 24.39], [-1.98, 3.99, 24.32], [0.05, 7.93, 25.75], [-0.05, 3.95, 25.82], [-0.23, 6.01, 27.24], [0.22, 1.93, 27.25], [1.98, 5.58, 27.98], [0.3, 2.43, 46.53], [-0.33, 7.05, 46.53], [2.5, 5.02, 46.28], [-1.73, 5.25, 46.28], [0.46, 4.86, 45.04], [-1.89, 3.21, 45.05], [0.25, 3.01, 44.76], [0.26, 7.0, 44.76], [-0.15, 0.82, 44.41], [2.06, 2.6, 44.41], [-1.93, 4.82, 42.83], [2.08, 4.82, 42.84], [0.46, 6.57, 42.85], [-0.2, 3.2, 42.85], [2.07, 2.64, 41.3], [-0.12, 0.83, 41.3], [0.25, 7.0, 40.97], [0.25, 2.99, 40.98], [-1.9, 3.18, 40.7], [0.41, 4.85, 40.71], [-1.71, 5.16, 39.36], [2.4, 5.03, 39.36], [-0.28, 7.06, 39.14], [0.31, 2.47, 39.14], [-1.69, 4.47, 37.2], [1.72, 5.07, 37.2], [0.4, 7.02, 36.97], [0.29, 3.16, 36.98], [2.41, 2.85, 35.63], [0.1, 1.18, 35.63], [-1.75, 4.99, 35.36], [2.24, 5.0, 35.37], [-2.12, 2.83, 35.04], [0.07, 4.64, 35.03], [0.11, 2.83, 33.46], [0.03, 6.77, 33.49], [2.45, 4.56, 33.47], [-2.15, 5.22, 33.49], [0.1, 4.62, 31.89], [-2.2, 2.81, 31.97], [2.19, 5.04, 31.65], [-1.75, 5.0, 31.55], [0.06, 1.25, 31.33], [2.41, 2.87, 31.28], [0.3, 3.21, 29.94], [0.27, 7.25, 29.94], [1.8, 5.06, 29.66], [-1.72, 4.32, 29.89]], "largest_force_eV_per_A": 0.023}, "notes_on_the_results": {"warnings": ["AlGaAs₂'s bare levels, and so the dipole, are those of its partly filled plane, and may be far from a real surface's. So may the line-up, where the crystals hardly bond.", "Alone, the slab of AlGaAs₂ has rearranged, moving an atom of Al by 1.3 Å. Its bare levels are that slab's, and the work is measured against it.", "Another arrangement ties with the reported one, so its values could have come first.", "The comparison with measurements was made on an earlier build than this pair's runs, and wasn't repeated on theirs."]}, "run_times": ["structure search with the learned potential PET-MAD and D3 (80 atoms): 241 s on 16 vCPUs (AMD EPYC).", "r²SCAN+rVV10 potentials and edges of a bulk crystal in our DFT code, 2 runs (4 to 24 atoms): 7 to 9 s each on 16 vCPUs (AMD EPYC, Intel Xeon).", "HSE06 band edges of a bulk crystal in our DFT code (4 atoms): 9 s on 16 vCPUs (AMD EPYC).", "HSE06 band edges of a bulk crystal in our DFT code (24 atoms): 19 s on 60 vCPUs (AMD EPYC).", "r²SCAN+rVV10 relaxation of a slab in our DFT code, 3 runs (32 to 80 atoms): 49 to 504 s each on 16 vCPUs (AMD EPYC, Intel Xeon).", "r²SCAN+rVV10 single point of a slab in our DFT code, 3 runs (32 to 80 atoms): 14 to 139 s each on 16 vCPUs (AMD EPYC, Intel Xeon).", "structure search with the learned potential PET-MAD and D3 (80 atoms): 297 s on 16 vCPUs (AMD EPYC).", "r²SCAN+rVV10 single point of a slab in our DFT code, 5 runs (32 to 80 atoms): 42 to 205 s each on 8 vCPUs (AMD EPYC, Intel Xeon).", "potentials and band edges of a bulk crystal in our DFT code, in r²SCAN+rVV10, 2 runs (4 to 24 atoms): 7 s each on 16 vCPUs (AMD EPYC, Intel Xeon).", "r²SCAN+rVV10 relaxation of a slab in our DFT code (80 atoms): 280 s on 16 vCPUs (AMD EPYC).", "r²SCAN+rVV10 relaxation of a slab in our DFT code (32 atoms): 44 s on 8 vCPUs (AMD EPYC).", "energies of bare slabs, with their faces cut and relaxed, in the learned potential PET-MAD with D3 (32 atoms): 23 s on 4 vCPUs (AMD EPYC).", "HSE06 band edges of AlGaAs₂, at listed points and over the zone, in our DFT code (4 atoms): 11 s on 16 vCPUs (AMD EPYC).", "HSE06 band edges of Ca₃Ti₂O₇, at listed points and over the zone, in our DFT code (24 atoms): 31 s on 16 vCPUs (AMD EPYC)."]}